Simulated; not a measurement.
{"formula": "NaMgAsO4", "space_group": "Pnma", "property": "orbital make-up of the electronic states", "method": {"name": "r²SCAN, with Löwdin's projections of the states", "program": "our DFT code", "known_error": "In our tests on 61 crystals, our DFT code and VASP agreed within 0.05 eV on a centre and 1 point on a share nine times in ten, but another choice of orbitals often changes a share by 10 to 60% of itself, and typically moves a centre by 0.1 eV, or by 0.3 for an early metal's d and 0.7 for a metal's p."}, "notes": ["Our DFT code projects the states on free atoms' orbitals, made orthogonal by Löwdin's method, and our own script averages over energy, so counts and shares are approximate.", "A shell's centre is the mean energy of the middle 80% of its filled states, over all its element's atoms, and its marks are the means around their 10% and 90% points. Its count includes its share of the bonds, so a formally empty shell has one too.", "What a shell has below the lowest energy that is counted, as in the 2s bands of N, O and F, is left out, so its count can be short.", "Energies are from the valence-band top, and states are counted down to −12 eV, or −17 for As 4s. A shell may have gaps between its marks, so its centre is a mean and needn't be a level. Weight in a distant band can pull a mark far out, and the centre too.", "The shares of the highest filled and the lowest empty state are means over any states that are degenerate with them. Those within 0.3 eV can differ, since a flatter band nearby can outweigh that state.", "The remaining notes are on the crystal's structure and ground state.", "The gap in r²SCAN is typically 20 to 30% too narrow, by our tests."], "caution": "Some of these results are doubtful; see the notes after them.", "structure": {"cell": {"a": 10.582, "b": 6.193, "c": 5.097}, "sites": [["Na", "4a", 0, 0, 0], ["Mg", "4c", 0.2211, 0.25, 0.4954], ["As", "4c", 0.3945, 0.25, 0.9451], ["O", "4c", 0.0459, 0.25, 0.6617], ["O", "4c", 0.3858, 0.25, 0.2728], ["O", "8d", 0.1796, 0.5397, 0.2935]], "relaxed_in": "r²SCAN", "starting_structure": "a guess, made by putting other elements into another crystal's structure, and relaxing or resizing it with learned potentials"}, "values": {"filled_shells": {"As 4s": {"electrons_per_atom": 0.5, "centre_eV": -7.79, "lower_mark_eV": -7.9, "upper_mark_eV": -7.7}, "As 4p": {"electrons_per_atom": 1.2, "centre_eV": -4.26, "lower_mark_eV": -4.9, "upper_mark_eV": -2.8}, "O 2p": {"electrons_per_atom": 5.1, "centre_eV": -1.95, "lower_mark_eV": -5.0, "upper_mark_eV": -0.4}}, "shares_within_0.3_eV_of_the_valence_band_top_percent": {"O 2p": 99, "the rest": 1}, "shares_within_0.3_eV_of_the_conduction_band_bottom_percent": {"O 2p": 16, "As 4s": 13, "As 4p": 1, "the rest": 70}, "shares_of_the_highest_filled_state_percent": {"O 2p": 99, "the rest": 1}, "shares_of_the_lowest_empty_state_percent": {"O 2p": 13, "As 4s": 12, "the rest": 74}}, "ground_state": {"method": "r²SCAN", "program": "our DFT code", "energy_above_hull_meV_per_atom": 0, "magnetic_order": "none"}, "notes_on_the_results": {"notes": ["The rest of the states lies in shells that aren't named, such as most elements' outer s, or in no orbital, as between the atoms. At the conduction-band bottom it is so large that the named shells are a poor description. Most metals' empty p shells aren't projected on, so their neighbours' counts and shares take in part of that weight."]}, "run_times": {"this_property": ["Our DFT code, r²SCAN single point with density of states (28 atoms, 60 k-points, 594-point k-mesh for the density of states): 54 s on 16 vCPUs (Intel Xeon)."]}}